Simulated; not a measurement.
{"series": "Adsorption of SiH3(NMe2) on the H-ended close-packed faces of group IV", "what_changes": "the crystal", "about": "These values are gathered from the members' own records, and the series may have further members that aren't given here. A pair of members is compared in the methods that have both. The methods disagree on it if two put it in opposite orders, each by more than any stated margin, and it's otherwise too close to tell if one is within that margin. Signs are counted likewise. A percentage is null where the mean size is within the margin. Agreement between methods doesn't show that they're right.", "quantities": [{"quantity": "adsorption energy, in eV", "methods_and_checks": ["Plane-wave PAW DFT, with one adsorbate in a periodic slab's cell. A learned potential proposed the poses, r²SCAN+rVV10 relaxed the best, and the other functionals took its lowest structure, which they relaxed again on metals and left as it was elsewhere, so another form may be lower in them. Each value is for the lowest structure found in which the adsorbate stays whole, counted from the clean slab and the free adsorbate, and is negative for binding. A member that reacted in every start, or in effect in its lowest structure, is missing. Reactions weren't searched for and no barrier was calculated, so a member with no remark on a lower product may be only metastable too. Members can also differ in their cell, as each one's coverage shows, and unlike surfaces in their slab's thickness and in how fully they're ended."], "members": [{"member": "diamond(111), with one H on each top C atom", "note": "1.1 per nm²; no bond to the surface; its class is unchecked against measurements", "r²SCAN+rVV10": -0.41, "rev-vdW-DF2": -0.37, "RPBE-D3": -0.38, "HSE06-D3": -0.44, "ωB97M-V": -0.51}, {"member": "4H-SiC(000-1), with one H on each top C atom", "note": "1.0 per nm²; no bond to the surface; its class is unchecked against measurements", "r²SCAN+rVV10": -0.39, "rev-vdW-DF2": -0.38, "RPBE-D3": -0.44, "HSE06-D3": -0.52, "ωB97M-V": -0.48}, {"member": "4H-SiC(0001), with one H on each top Si atom", "note": "1.0 per nm²; no bond to the surface; its class is unchecked against measurements", "r²SCAN+rVV10": -0.33, "rev-vdW-DF2": -0.33, "RPBE-D3": -0.35, "HSE06-D3": -0.45, "ωB97M-V": -0.43}, {"member": "Si(111), with one H on each top Si atom", "note": "0.9 per nm²; no bond to the surface; its class is unchecked against measurements", "r²SCAN+rVV10": -0.28, "rev-vdW-DF2": -0.32, "RPBE-D3": -0.31, "HSE06-D3": -0.41, "ωB97M-V": -0.37}, {"member": "Ge(111), with one H on each top Ge atom", "note": "0.8 per nm²; no bond to the surface; its class is unchecked against measurements", "r²SCAN+rVV10": -0.29, "rev-vdW-DF2": -0.3, "RPBE-D3": -0.3, "HSE06-D3": -0.42, "ωB97M-V": -0.34}], "agreement": {"margin": 0.05, "all methods": {"on_each_member's_sign": {"agree": 5, "disagree": 0}, "on_each_pair's_order": {"agree": 2, "disagree": 0, "too_close_to_tell": 8}}, "rev-vdW-DF2 against r²SCAN+rVV10": {"on_each_member's_sign": {"agree": 5, "disagree": 0}, "on_each_pair's_order": {"agree": 3, "disagree": 0, "too_close_to_tell": 7}, "mean_difference": 0.0, "mean_absolute_difference_as_percent_of_the_mean_size": 5.9, "mean_absolute_difference_in_changes_between_members_as_percent_of_their_mean_size": 50.0}, "RPBE-D3 against r²SCAN+rVV10": {"on_each_member's_sign": {"agree": 5, "disagree": 0}, "on_each_pair's_order": {"agree": 5, "disagree": 0, "too_close_to_tell": 5}, "mean_difference": -0.016, "mean_absolute_difference_as_percent_of_the_mean_size": 8.2, "mean_absolute_difference_in_changes_between_members_as_percent_of_their_mean_size": 50.0}, "HSE06-D3 against r²SCAN+rVV10": {"on_each_member's_sign": {"agree": 5, "disagree": 0}, "on_each_pair's_order": {"agree": 3, "disagree": 0, "too_close_to_tell": 7}, "mean_difference": -0.108, "mean_absolute_difference_as_percent_of_the_mean_size": 31.8, "mean_absolute_difference_in_changes_between_members_as_percent_of_their_mean_size": 58.3}, "ωB97M-V against r²SCAN+rVV10": {"on_each_member's_sign": {"agree": 5, "disagree": 0}, "on_each_pair's_order": {"agree": 5, "disagree": 0, "too_close_to_tell": 5}, "mean_difference": -0.086, "mean_absolute_difference_as_percent_of_the_mean_size": 25.3, "mean_absolute_difference_in_changes_between_members_as_percent_of_their_mean_size": 30.6}}}]}